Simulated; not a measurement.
{"series": "Thermal ALD on CsCl-type RuSi(110) with SiH4", "what_changes": "the metal's precursor", "about": "These values are gathered from the members' own records, and the series may have further members that aren't given here. A pair of members is compared in the methods that have both. The methods disagree on it if two put it in opposite orders, each by more than any stated margin, and it's otherwise too close to tell if one is within that margin. Signs are counted likewise. A percentage is null where the mean size is within the margin. Agreement between methods doesn't show that they're right.", "quantities": [{"quantity": "the lowest temperature at which the precursor by itself goes on depositing its metal, or a carbide, nitride, oxide or phosphide of it, in K", "methods_and_checks": ["Our own mean-field simulations of thermal ALD on one face of the film, every 25 °C from 50 to 650 °C, with rate constants from plane-wave DFT: rev-vdW-DF2's structures and vibrations, and each functional's single points. Doses are 10 Pa of the precursor for 2 s and 100 Pa of each co-reactant for 10 s. optB88-vdW is close kin to rev-vdW-DF2, and RPBE has no dispersion, which can give a molecule a false barrier to landing. The model has only the film's own surface and buries free carbon only where a quantity says so, so it can miss the decomposition that ends a real window. It assumes that by-products never return, so that an uphill cycle can run, that a dose of Si or B limits itself, and that just one layer of a compound film can react in a cycle, and mixes freely. It also assumes that H and a co-reactant's own species don't crowd the precursor's, though in DFT's layers they do. Many windows rest on that, so a note gives rev-vdW-DF2's value with shared crowding where it differs. Each cycle has its own list of steps, whose choice can change a carbon-bearing precursor's growth hundreds of times, and decide whether there is any. A full layer can jam, since a step's products need their whole size in it, which can give a false lack of growth. Growth can be very sensitive to those sizes: making one residue 7% smaller cut one cycle's a hundredfold, and giving fragments that differ only in H their own sizes, in place of one, moved some onsets by over 200 K, in several functionals alike. Growth counts as the film's where it's near its composition, the precursor doesn't go on depositing with its residues, and no one foreign solid stays favoured, with over one atom a nm² of its foreign elements on the face, through all the doses (in unlimited growth, the precursor's) of the last cycle, or of most of the last ones where they swing. One usually is after some dose, so a real film may be impure. Growth doesn't count as self-limited where a longer dose of the precursor, or of a co-reactant with Al or Zn, was found to raise the deposit steeply, to several layers. All four functionals put every checked deposition from a halide, a carbonyl or RuO4 too far uphill, by about half of its enthalpy's mean size, so a lack of growth, or etching, may be false even where they agree. This model missed our pass mark against published processes (70% of each outcome right, and temperatures within 50 K, better than guessing their median and 75% in order). So did an earlier version, whose cases guided its changes. It ran at its own doses, on flat faces, and is fitted to no case, but wasn't built blind to any. Growth counted, self-limited or not, at any temperature that the paper tried, unless one foreign solid stayed favoured. The figures are rev-vdW-DF2's. Its new cases are too few for a pass. Of 6 processes that grew the metal, it grew it in 3, but all of those are just old cases with one more dose. In 6 that grew an oxide or a nitride, it grew no metal, but nothing else either. For 7 precursors, its temperatures of decomposition were a mean 219 K from the published ones (42% of the absolute temperature; +162 K with its sign), or 120 K (23%; +40 K) if their carbon can become graphite, against 85 K for guessing their median. Many of the published ones are only upper bounds, and one is disputed. On the old cases, which are no test of the changes, it grew the metal in 19 of the 24 that did (RPBE in 4, and rev-vdW-DF2 in 2 if every adsorbate crowds every other), and wrongly in 3 of the 11 that didn't. It was off by 78 K (16%; +58 K) in 18 lowest reported temperatures of growth, against 47 K for guessing, and by 267 K (50%; +255 K) in 8 of decomposition, or 126 K (24%; +37 K) with graphite, against 86 K. Temperatures outside 50 to 650 °C count as those ends, and without graphite 9 of the 15 precursors didn't decompose below 650 °C. Most of the processes that grew the metal burn the ligands of Ru, Rh or Ir, and none confirms the model's growth from a chloride, or of a silicide or an aluminide. The model also missed our pass mark on published processes for Co, Cu, Ni, Pt, W and four nitrides, with no silicide or aluminide among them. They were listed beforehand, but the model was then changed after runs on closely related cycles, and a few weren't calculated. In rev-vdW-DF2 it grew the metal in 13 of 15 that did (7 if every adsorbate crowds every other, and 4 in RPBE), though two of those were only a Cu precursor's own decomposition. The count stayed at 13 until more of nitrogen's steps were added, which made it 14, but that came after these results had been seen, so the gain is no test. It grew the metal in just 2 of 12 more that had been set aside as poorer tests. It grew a conducting nitride in 2 of 10 that did, and only from 450 °C. Of 28 that gave an oxide, another nitride or nothing, it wrongly grew the conductor in 11 (4 with that crowding), and nothing in 14. With O₂ or O₃ as the only co-reactant, all 12 processes of Co, Cu, Ni and W really gave oxides, but it gave the metal in 7. It was off by a mean 122 K (23% of the absolute temperature; +89 K with its sign) in 11 lowest reported temperatures of growth, most of all on the nitrides, against 79 K for guessing their median. In 11 temperatures of decomposition, many only bounds and none on Cu or Ni, it was off by 264 K (51%; +264 K), or 135 K (26%; +84 K) with graphite, against 66 K. Those figures count as 650 °C the 2 that didn't grow below that, and the 7 that didn't decompose (1 with graphite)."], "members": [{"member": "Ru(C6H6)(chd)", "note": "No temperature can be given in rev-vdW-DF2, optB88-vdW and RPBE. Any metal from the precursor by itself grows at this compound face's rates, though it would soon cover the face, so such growth may be false. The precursor's carbon has no sink in the model's main runs, so any that stays shuts the face, and limits the growth by assumption. A lack of deposition by the precursor alone, or a window's upper end, is therefore no sign that it's stable. In the other limit, if its carbon can also become graphite with no barrier, which may be too easy, the precursor alone first goes on depositing at 425 °C in rev-vdW-DF2. Only bare C atoms and chains become graphite, so any other fragments can jam the face, and delay that by over 100 K."}, {"member": "Ru(CO)5", "note": "Any metal from the precursor by itself grows at this compound face's rates, though it would soon cover the face, so such growth may be false. The precursor's carbon has no sink in the model's main runs, so any that stays shuts the face, and limits the growth by assumption. A lack of deposition by the precursor alone, or a window's upper end, is therefore no sign that it's stable. In the other limit, if its carbon can also become graphite with no barrier, which may be too easy, the precursor alone first goes on depositing at 100 °C in rev-vdW-DF2. Only bare C atoms and chains become graphite, so any other fragments can jam the face, and delay that by over 100 K.", "rev-vdW-DF2": 373.0, "r²SCAN+rVV10": 398.0, "optB88-vdW": 373.0, "RPBE": 348.0}, {"member": "Ru(EtCp)2", "note": "No temperature can be given in rev-vdW-DF2, r²SCAN+rVV10 and RPBE. Any metal from the precursor by itself grows at this compound face's rates, though it would soon cover the face, so such growth may be false. The precursor's carbon has no sink in the model's main runs, so any that stays shuts the face, and limits the growth by assumption. A lack of deposition by the precursor alone, or a window's upper end, is therefore no sign that it's stable. In the other limit, if its carbon can also become graphite with no barrier, which may be too easy, the precursor alone first goes on depositing at 400 °C in rev-vdW-DF2. Only bare C atoms and chains become graphite, so any other fragments can jam the face, and delay that by over 100 K.", "optB88-vdW": 898.0}, {"member": "Ru(Me-amd)2(CO)2", "note": "No temperature can be given in RPBE. Any metal from the precursor by itself grows at this compound face's rates, though it would soon cover the face, so such growth may be false. The precursor's carbon has no sink in the model's main runs, so any that stays shuts the face, and limits the growth by assumption. A lack of deposition by the precursor alone, or a window's upper end, is therefore no sign that it's stable. In the other limit, if its carbon can also become graphite with no barrier, which may be too easy, the precursor alone first goes on depositing at 425 °C in rev-vdW-DF2. Only bare C atoms and chains become graphite, so any other fragments can jam the face, and delay that by over 100 K. Near or below the simulated amounts of N*, DFT's layers rebuild the face or react, so their saturation is unsure, and a real face may go on reacting.", "rev-vdW-DF2": 673.0, "r²SCAN+rVV10": 723.0}, {"member": "Ru(acac)2(CO)2", "note": "No temperature can be given in rev-vdW-DF2, r²SCAN+rVV10, optB88-vdW and RPBE. The precursor's carbon has no sink in the model's main runs, so any that stays shuts the face, and limits the growth by assumption. A lack of deposition by the precursor alone, or a window's upper end, is therefore no sign that it's stable. In the other limit, if its carbon can also become graphite with no barrier, which may be too easy, the precursor alone still stops up to 650 °C in rev-vdW-DF2. Other residues, or fragments that don't reach bare C, can still shut the face, so that is no sign of stability either. Near or below the simulated amounts of O*, DFT's layers rebuild the face or react, so their saturation is unsure, and a real face may go on reacting."}, {"member": "Ru(acac)3", "note": "No temperature can be given in rev-vdW-DF2, r²SCAN+rVV10, optB88-vdW and RPBE. The precursor's carbon has no sink in the model's main runs, so any that stays shuts the face, and limits the growth by assumption. A lack of deposition by the precursor alone, or a window's upper end, is therefore no sign that it's stable. In the other limit, if its carbon can also become graphite with no barrier, which may be too easy, the precursor alone still stops up to 650 °C in rev-vdW-DF2. Other residues, or fragments that don't reach bare C, can still shut the face, so that is no sign of stability either. Near or below the simulated amounts of O*, DFT's layers rebuild the face or react, so their saturation is unsure, and a real face may go on reacting."}, {"member": "Ru(chd)(CO)3", "note": "No temperature can be given in RPBE. Any metal from the precursor by itself grows at this compound face's rates, though it would soon cover the face, so such growth may be false. The precursor's carbon has no sink in the model's main runs, so any that stays shuts the face, and limits the growth by assumption. A lack of deposition by the precursor alone, or a window's upper end, is therefore no sign that it's stable. In the other limit, if its carbon can also become graphite with no barrier, which may be too easy, the precursor alone first goes on depositing at 400 °C in rev-vdW-DF2. Only bare C atoms and chains become graphite, so any other fragments can jam the face, and delay that by over 100 K.", "rev-vdW-DF2": 673.0, "optB88-vdW": 623.0}, {"member": "Ru(dmbd)(CO)3", "note": "No temperature can be given in optB88-vdW and RPBE. With shared crowding, 648 K. Any metal from the precursor by itself grows at this compound face's rates, though it would soon cover the face, so such growth may be false. The precursor's carbon has no sink in the model's main runs, so any that stays shuts the face, and limits the growth by assumption. A lack of deposition by the precursor alone, or a window's upper end, is therefore no sign that it's stable. In the other limit, if its carbon can also become graphite with no barrier, which may be too easy, the precursor alone first goes on depositing at 375 °C in rev-vdW-DF2. Only bare C atoms and chains become graphite, so any other fragments can jam the face, and delay that by over 100 K.", "rev-vdW-DF2": 723.0}, {"member": "Ru(tmm)(CO)3", "note": "No temperature can be given in rev-vdW-DF2, r²SCAN+rVV10, optB88-vdW and RPBE. The precursor's carbon has no sink in the model's main runs, so any that stays shuts the face, and limits the growth by assumption. A lack of deposition by the precursor alone, or a window's upper end, is therefore no sign that it's stable. Only bare C atoms and chains become graphite, so any other fragments can jam the face, and delay that by over 100 K."}, {"member": "Ru3(CO)12", "note": "Any metal from the precursor by itself grows at this compound face's rates, though it would soon cover the face, so such growth may be false. The precursor's carbon has no sink in the model's main runs, so any that stays shuts the face, and limits the growth by assumption. A lack of deposition by the precursor alone, or a window's upper end, is therefore no sign that it's stable. In the other limit, if its carbon can also become graphite with no barrier, which may be too easy, the precursor alone first goes on depositing at 100 °C in rev-vdW-DF2. Only bare C atoms and chains become graphite, so any other fragments can jam the face, and delay that by over 100 K.", "rev-vdW-DF2": 373.0, "r²SCAN+rVV10": 398.0, "optB88-vdW": 373.0, "RPBE": 348.0}, {"member": "RuCl4", "note": "Any metal from the precursor by itself grows at this compound face's rates, though it would soon cover the face, so such growth may be false. RuCl3 (which is assumed to be as volatile as RuI3) leaves as fast as its vapour pressure in the model allows at 400 to 600 °C in rev-vdW-DF2; 375 to 600 °C in r²SCAN+rVV10; 425 to 625 °C in optB88-vdW. That rate is an upper bound, and the pressure can be several powers of ten off, so any etching, onset or end of growth there is unsure. Each functional takes free RuCl4 at its own lowest spin, with 0 unpaired electrons in rev-vdW-DF2, but 4 in r²SCAN+rVV10. On the face they all began from rev-vdW-DF2's spin, so one that favours another may bind it too weakly, by up to several tenths of an eV.", "rev-vdW-DF2": 548.0, "r²SCAN+rVV10": 573.0, "optB88-vdW": 548.0, "RPBE": 673.0}, {"member": "RuCp2", "note": "No temperature can be given in rev-vdW-DF2, optB88-vdW and RPBE. With shared crowding, 723 K. Any metal from the precursor by itself grows at this compound face's rates, though it would soon cover the face, so such growth may be false. The precursor's carbon has no sink in the model's main runs, so any that stays shuts the face, and limits the growth by assumption. A lack of deposition by the precursor alone, or a window's upper end, is therefore no sign that it's stable. In the other limit, if its carbon can also become graphite with no barrier, which may be too easy, the precursor alone first goes on depositing at 350 °C in rev-vdW-DF2. Only bare C atoms and chains become graphite, so any other fragments can jam the face, and delay that by over 100 K.", "r²SCAN+rVV10": 748.0}, {"member": "RuF5", "note": "None up to 923 K in rev-vdW-DF2, r²SCAN+rVV10, optB88-vdW and RPBE. Near or below the simulated amounts of F*, DFT's layers rebuild the face or react, so their saturation is unsure, and a real face may go on reacting."}, {"member": "RuH2(PF3)4", "note": "None up to 923 K in RPBE. Any metal from the precursor by itself grows at this compound face's rates, though it would soon cover the face, so such growth may be false."}, {"member": "[RuCl2(CO)3]2", "note": "Any metal from the precursor by itself grows at this compound face's rates, though it would soon cover the face, so such growth may be false. The precursor's carbon has no sink in the model's main runs, so any that stays shuts the face, and limits the growth by assumption. A lack of deposition by the precursor alone, or a window's upper end, is therefore no sign that it's stable. In the other limit, if its carbon can also become graphite with no barrier, which may be too easy, the precursor alone first goes on depositing at 300 °C in rev-vdW-DF2. Only bare C atoms and chains become graphite, so any other fragments can jam the face, and delay that by over 100 K. RuCl3 (which is assumed to be as volatile as RuI3) leaves as fast as its vapour pressure in the model allows at 400 to 525 °C in rev-vdW-DF2; 350 to 550 °C in r²SCAN+rVV10; 425 to 550 °C in optB88-vdW. That rate is an upper bound, and the pressure can be several powers of ten off, so any etching, onset or end of growth there is unsure.", "rev-vdW-DF2": 573.0, "r²SCAN+rVV10": 573.0, "optB88-vdW": 573.0, "RPBE": 523.0}]}, {"quantity": "the lowest temperature at which one dose of the precursor by itself leaves a C atom a nm² in broken ligands, in K", "methods_and_checks": ["Our own mean-field simulations of thermal ALD on one face of the film, every 25 °C from 50 to 650 °C, with rate constants from plane-wave DFT: rev-vdW-DF2's structures and vibrations, and each functional's single points. Doses are 10 Pa of the precursor for 2 s and 100 Pa of each co-reactant for 10 s. optB88-vdW is close kin to rev-vdW-DF2, and RPBE has no dispersion, which can give a molecule a false barrier to landing. The model has only the film's own surface and buries free carbon only where a quantity says so, so it can miss the decomposition that ends a real window. It assumes that by-products never return, so that an uphill cycle can run, that a dose of Si or B limits itself, and that just one layer of a compound film can react in a cycle, and mixes freely. It also assumes that H and a co-reactant's own species don't crowd the precursor's, though in DFT's layers they do. Many windows rest on that, so a note gives rev-vdW-DF2's value with shared crowding where it differs. Each cycle has its own list of steps, whose choice can change a carbon-bearing precursor's growth hundreds of times, and decide whether there is any. A full layer can jam, since a step's products need their whole size in it, which can give a false lack of growth. Growth can be very sensitive to those sizes: making one residue 7% smaller cut one cycle's a hundredfold, and giving fragments that differ only in H their own sizes, in place of one, moved some onsets by over 200 K, in several functionals alike. Growth counts as the film's where it's near its composition, the precursor doesn't go on depositing with its residues, and no one foreign solid stays favoured, with over one atom a nm² of its foreign elements on the face, through all the doses (in unlimited growth, the precursor's) of the last cycle, or of most of the last ones where they swing. One usually is after some dose, so a real film may be impure. Growth doesn't count as self-limited where a longer dose of the precursor, or of a co-reactant with Al or Zn, was found to raise the deposit steeply, to several layers. All four functionals put every checked deposition from a halide, a carbonyl or RuO4 too far uphill, by about half of its enthalpy's mean size, so a lack of growth, or etching, may be false even where they agree. This model missed our pass mark against published processes (70% of each outcome right, and temperatures within 50 K, better than guessing their median and 75% in order). So did an earlier version, whose cases guided its changes. It ran at its own doses, on flat faces, and is fitted to no case, but wasn't built blind to any. Growth counted, self-limited or not, at any temperature that the paper tried, unless one foreign solid stayed favoured. The figures are rev-vdW-DF2's. Its new cases are too few for a pass. Of 6 processes that grew the metal, it grew it in 3, but all of those are just old cases with one more dose. In 6 that grew an oxide or a nitride, it grew no metal, but nothing else either. For 7 precursors, its temperatures of decomposition were a mean 219 K from the published ones (42% of the absolute temperature; +162 K with its sign), or 120 K (23%; +40 K) if their carbon can become graphite, against 85 K for guessing their median. Many of the published ones are only upper bounds, and one is disputed. On the old cases, which are no test of the changes, it grew the metal in 19 of the 24 that did (RPBE in 4, and rev-vdW-DF2 in 2 if every adsorbate crowds every other), and wrongly in 3 of the 11 that didn't. It was off by 78 K (16%; +58 K) in 18 lowest reported temperatures of growth, against 47 K for guessing, and by 267 K (50%; +255 K) in 8 of decomposition, or 126 K (24%; +37 K) with graphite, against 86 K. Temperatures outside 50 to 650 °C count as those ends, and without graphite 9 of the 15 precursors didn't decompose below 650 °C. Most of the processes that grew the metal burn the ligands of Ru, Rh or Ir, and none confirms the model's growth from a chloride, or of a silicide or an aluminide. The model also missed our pass mark on published processes for Co, Cu, Ni, Pt, W and four nitrides, with no silicide or aluminide among them. They were listed beforehand, but the model was then changed after runs on closely related cycles, and a few weren't calculated. In rev-vdW-DF2 it grew the metal in 13 of 15 that did (7 if every adsorbate crowds every other, and 4 in RPBE), though two of those were only a Cu precursor's own decomposition. The count stayed at 13 until more of nitrogen's steps were added, which made it 14, but that came after these results had been seen, so the gain is no test. It grew the metal in just 2 of 12 more that had been set aside as poorer tests. It grew a conducting nitride in 2 of 10 that did, and only from 450 °C. Of 28 that gave an oxide, another nitride or nothing, it wrongly grew the conductor in 11 (4 with that crowding), and nothing in 14. With O₂ or O₃ as the only co-reactant, all 12 processes of Co, Cu, Ni and W really gave oxides, but it gave the metal in 7. It was off by a mean 122 K (23% of the absolute temperature; +89 K with its sign) in 11 lowest reported temperatures of growth, most of all on the nitrides, against 79 K for guessing their median. In 11 temperatures of decomposition, many only bounds and none on Cu or Ni, it was off by 264 K (51%; +264 K), or 135 K (26%; +84 K) with graphite, against 66 K. Those figures count as 650 °C the 2 that didn't grow below that, and the 7 that didn't decompose (1 with graphite)."], "members": [{"member": "Ru(C6H6)(chd)", "note": "None up to 923 K in RPBE. Perhaps lower in rev-vdW-DF2, r²SCAN+rVV10 and optB88-vdW. Any metal from the precursor by itself grows at this compound face's rates, though it would soon cover the face, so such growth may be false. The precursor's carbon has no sink in the model's main runs, so any that stays shuts the face, and limits the growth by assumption. A lack of deposition by the precursor alone, or a window's upper end, is therefore no sign that it's stable. In the other limit, if its carbon can also become graphite with no barrier, which may be too easy, the precursor alone first goes on depositing at 425 °C in rev-vdW-DF2. Only bare C atoms and chains become graphite, so any other fragments can jam the face, and delay that by over 100 K.", "rev-vdW-DF2": 323.0, "r²SCAN+rVV10": 323.0, "optB88-vdW": 323.0}, {"member": "Ru(CO)5", "note": "None up to 923 K in rev-vdW-DF2, r²SCAN+rVV10, optB88-vdW and RPBE. Any metal from the precursor by itself grows at this compound face's rates, though it would soon cover the face, so such growth may be false. The precursor's carbon has no sink in the model's main runs, so any that stays shuts the face, and limits the growth by assumption. A lack of deposition by the precursor alone, or a window's upper end, is therefore no sign that it's stable. In the other limit, if its carbon can also become graphite with no barrier, which may be too easy, the precursor alone first goes on depositing at 100 °C in rev-vdW-DF2. Only bare C atoms and chains become graphite, so any other fragments can jam the face, and delay that by over 100 K."}, {"member": "Ru(EtCp)2", "note": "None up to 923 K in RPBE. Perhaps lower in rev-vdW-DF2, r²SCAN+rVV10 and optB88-vdW. Any metal from the precursor by itself grows at this compound face's rates, though it would soon cover the face, so such growth may be false. The precursor's carbon has no sink in the model's main runs, so any that stays shuts the face, and limits the growth by assumption. A lack of deposition by the precursor alone, or a window's upper end, is therefore no sign that it's stable. In the other limit, if its carbon can also become graphite with no barrier, which may be too easy, the precursor alone first goes on depositing at 400 °C in rev-vdW-DF2. Only bare C atoms and chains become graphite, so any other fragments can jam the face, and delay that by over 100 K.", "rev-vdW-DF2": 323.0, "r²SCAN+rVV10": 323.0, "optB88-vdW": 323.0}, {"member": "Ru(Me-amd)2(CO)2", "note": "None up to 923 K in RPBE. Perhaps lower in rev-vdW-DF2. With shared crowding, 373 K. Any metal from the precursor by itself grows at this compound face's rates, though it would soon cover the face, so such growth may be false. The precursor's carbon has no sink in the model's main runs, so any that stays shuts the face, and limits the growth by assumption. A lack of deposition by the precursor alone, or a window's upper end, is therefore no sign that it's stable. In the other limit, if its carbon can also become graphite with no barrier, which may be too easy, the precursor alone first goes on depositing at 425 °C in rev-vdW-DF2. Only bare C atoms and chains become graphite, so any other fragments can jam the face, and delay that by over 100 K. Near or below the simulated amounts of N*, DFT's layers rebuild the face or react, so their saturation is unsure, and a real face may go on reacting.", "rev-vdW-DF2": 323.0, "r²SCAN+rVV10": 348.0, "optB88-vdW": 348.0}, {"member": "Ru(acac)2(CO)2", "note": "None up to 923 K in RPBE. Perhaps lower in rev-vdW-DF2, r²SCAN+rVV10 and optB88-vdW. The precursor's carbon has no sink in the model's main runs, so any that stays shuts the face, and limits the growth by assumption. A lack of deposition by the precursor alone, or a window's upper end, is therefore no sign that it's stable. In the other limit, if its carbon can also become graphite with no barrier, which may be too easy, the precursor alone still stops up to 650 °C in rev-vdW-DF2. Other residues, or fragments that don't reach bare C, can still shut the face, so that is no sign of stability either. Near or below the simulated amounts of O*, DFT's layers rebuild the face or react, so their saturation is unsure, and a real face may go on reacting.", "rev-vdW-DF2": 323.0, "r²SCAN+rVV10": 323.0, "optB88-vdW": 323.0}, {"member": "Ru(acac)3", "note": "None up to 923 K in RPBE. Perhaps lower in rev-vdW-DF2, r²SCAN+rVV10 and optB88-vdW. The precursor's carbon has no sink in the model's main runs, so any that stays shuts the face, and limits the growth by assumption. A lack of deposition by the precursor alone, or a window's upper end, is therefore no sign that it's stable. In the other limit, if its carbon can also become graphite with no barrier, which may be too easy, the precursor alone still stops up to 650 °C in rev-vdW-DF2. Other residues, or fragments that don't reach bare C, can still shut the face, so that is no sign of stability either. Near or below the simulated amounts of O*, DFT's layers rebuild the face or react, so their saturation is unsure, and a real face may go on reacting.", "rev-vdW-DF2": 323.0, "r²SCAN+rVV10": 323.0, "optB88-vdW": 323.0}, {"member": "Ru(chd)(CO)3", "note": "None up to 923 K in RPBE. With shared crowding, 373 K. Any metal from the precursor by itself grows at this compound face's rates, though it would soon cover the face, so such growth may be false. The precursor's carbon has no sink in the model's main runs, so any that stays shuts the face, and limits the growth by assumption. A lack of deposition by the precursor alone, or a window's upper end, is therefore no sign that it's stable. In the other limit, if its carbon can also become graphite with no barrier, which may be too easy, the precursor alone first goes on depositing at 400 °C in rev-vdW-DF2. Only bare C atoms and chains become graphite, so any other fragments can jam the face, and delay that by over 100 K.", "rev-vdW-DF2": 348.0, "r²SCAN+rVV10": 373.0, "optB88-vdW": 348.0}, {"member": "Ru(dmbd)(CO)3", "note": "None up to 923 K in RPBE. Any metal from the precursor by itself grows at this compound face's rates, though it would soon cover the face, so such growth may be false. The precursor's carbon has no sink in the model's main runs, so any that stays shuts the face, and limits the growth by assumption. A lack of deposition by the precursor alone, or a window's upper end, is therefore no sign that it's stable. In the other limit, if its carbon can also become graphite with no barrier, which may be too easy, the precursor alone first goes on depositing at 375 °C in rev-vdW-DF2. Only bare C atoms and chains become graphite, so any other fragments can jam the face, and delay that by over 100 K."}, {"member": "Ru(tmm)(CO)3", "note": "None up to 923 K in RPBE. The precursor's carbon has no sink in the model's main runs, so any that stays shuts the face, and limits the growth by assumption. A lack of deposition by the precursor alone, or a window's upper end, is therefore no sign that it's stable. Only bare C atoms and chains become graphite, so any other fragments can jam the face, and delay that by over 100 K."}, {"member": "Ru3(CO)12", "note": "None up to 923 K in rev-vdW-DF2, r²SCAN+rVV10, optB88-vdW and RPBE. Any metal from the precursor by itself grows at this compound face's rates, though it would soon cover the face, so such growth may be false. The precursor's carbon has no sink in the model's main runs, so any that stays shuts the face, and limits the growth by assumption. A lack of deposition by the precursor alone, or a window's upper end, is therefore no sign that it's stable. In the other limit, if its carbon can also become graphite with no barrier, which may be too easy, the precursor alone first goes on depositing at 100 °C in rev-vdW-DF2. Only bare C atoms and chains become graphite, so any other fragments can jam the face, and delay that by over 100 K."}, {"member": "RuCp2", "note": "None up to 923 K in RPBE. Perhaps lower in rev-vdW-DF2, r²SCAN+rVV10 and optB88-vdW. Any metal from the precursor by itself grows at this compound face's rates, though it would soon cover the face, so such growth may be false. The precursor's carbon has no sink in the model's main runs, so any that stays shuts the face, and limits the growth by assumption. A lack of deposition by the precursor alone, or a window's upper end, is therefore no sign that it's stable. In the other limit, if its carbon can also become graphite with no barrier, which may be too easy, the precursor alone first goes on depositing at 350 °C in rev-vdW-DF2. Only bare C atoms and chains become graphite, so any other fragments can jam the face, and delay that by over 100 K.", "rev-vdW-DF2": 323.0, "r²SCAN+rVV10": 323.0, "optB88-vdW": 323.0}, {"member": "[RuCl2(CO)3]2", "note": "None up to 923 K in rev-vdW-DF2, r²SCAN+rVV10, optB88-vdW and RPBE. Any metal from the precursor by itself grows at this compound face's rates, though it would soon cover the face, so such growth may be false. The precursor's carbon has no sink in the model's main runs, so any that stays shuts the face, and limits the growth by assumption. A lack of deposition by the precursor alone, or a window's upper end, is therefore no sign that it's stable. In the other limit, if its carbon can also become graphite with no barrier, which may be too easy, the precursor alone first goes on depositing at 300 °C in rev-vdW-DF2. Only bare C atoms and chains become graphite, so any other fragments can jam the face, and delay that by over 100 K. RuCl3 (which is assumed to be as volatile as RuI3) leaves as fast as its vapour pressure in the model allows at 400 to 525 °C in rev-vdW-DF2; 350 to 550 °C in r²SCAN+rVV10; 425 to 550 °C in optB88-vdW. That rate is an upper bound, and the pressure can be several powers of ten off, so any etching, onset or end of growth there is unsure."}]}, {"quantity": "the lowest temperature at which the precursor by itself goes on depositing if its carbon can also become graphite with no barrier, in K", "methods_and_checks": ["Our own mean-field simulations of thermal ALD on one face of the film, every 25 °C from 50 to 650 °C, with rate constants from plane-wave DFT: rev-vdW-DF2's structures and vibrations, and each functional's single points. Doses are 10 Pa of the precursor for 2 s and 100 Pa of each co-reactant for 10 s. optB88-vdW is close kin to rev-vdW-DF2, and RPBE has no dispersion, which can give a molecule a false barrier to landing. The model has only the film's own surface and buries free carbon only where a quantity says so, so it can miss the decomposition that ends a real window. It assumes that by-products never return, so that an uphill cycle can run, that a dose of Si or B limits itself, and that just one layer of a compound film can react in a cycle, and mixes freely. It also assumes that H and a co-reactant's own species don't crowd the precursor's, though in DFT's layers they do. Many windows rest on that, so a note gives rev-vdW-DF2's value with shared crowding where it differs. Each cycle has its own list of steps, whose choice can change a carbon-bearing precursor's growth hundreds of times, and decide whether there is any. A full layer can jam, since a step's products need their whole size in it, which can give a false lack of growth. Growth can be very sensitive to those sizes: making one residue 7% smaller cut one cycle's a hundredfold, and giving fragments that differ only in H their own sizes, in place of one, moved some onsets by over 200 K, in several functionals alike. Growth counts as the film's where it's near its composition, the precursor doesn't go on depositing with its residues, and no one foreign solid stays favoured, with over one atom a nm² of its foreign elements on the face, through all the doses (in unlimited growth, the precursor's) of the last cycle, or of most of the last ones where they swing. One usually is after some dose, so a real film may be impure. Growth doesn't count as self-limited where a longer dose of the precursor, or of a co-reactant with Al or Zn, was found to raise the deposit steeply, to several layers. All four functionals put every checked deposition from a halide, a carbonyl or RuO4 too far uphill, by about half of its enthalpy's mean size, so a lack of growth, or etching, may be false even where they agree. This model missed our pass mark against published processes (70% of each outcome right, and temperatures within 50 K, better than guessing their median and 75% in order). So did an earlier version, whose cases guided its changes. It ran at its own doses, on flat faces, and is fitted to no case, but wasn't built blind to any. Growth counted, self-limited or not, at any temperature that the paper tried, unless one foreign solid stayed favoured. The figures are rev-vdW-DF2's. Its new cases are too few for a pass. Of 6 processes that grew the metal, it grew it in 3, but all of those are just old cases with one more dose. In 6 that grew an oxide or a nitride, it grew no metal, but nothing else either. For 7 precursors, its temperatures of decomposition were a mean 219 K from the published ones (42% of the absolute temperature; +162 K with its sign), or 120 K (23%; +40 K) if their carbon can become graphite, against 85 K for guessing their median. Many of the published ones are only upper bounds, and one is disputed. On the old cases, which are no test of the changes, it grew the metal in 19 of the 24 that did (RPBE in 4, and rev-vdW-DF2 in 2 if every adsorbate crowds every other), and wrongly in 3 of the 11 that didn't. It was off by 78 K (16%; +58 K) in 18 lowest reported temperatures of growth, against 47 K for guessing, and by 267 K (50%; +255 K) in 8 of decomposition, or 126 K (24%; +37 K) with graphite, against 86 K. Temperatures outside 50 to 650 °C count as those ends, and without graphite 9 of the 15 precursors didn't decompose below 650 °C. Most of the processes that grew the metal burn the ligands of Ru, Rh or Ir, and none confirms the model's growth from a chloride, or of a silicide or an aluminide. The model also missed our pass mark on published processes for Co, Cu, Ni, Pt, W and four nitrides, with no silicide or aluminide among them. They were listed beforehand, but the model was then changed after runs on closely related cycles, and a few weren't calculated. In rev-vdW-DF2 it grew the metal in 13 of 15 that did (7 if every adsorbate crowds every other, and 4 in RPBE), though two of those were only a Cu precursor's own decomposition. The count stayed at 13 until more of nitrogen's steps were added, which made it 14, but that came after these results had been seen, so the gain is no test. It grew the metal in just 2 of 12 more that had been set aside as poorer tests. It grew a conducting nitride in 2 of 10 that did, and only from 450 °C. Of 28 that gave an oxide, another nitride or nothing, it wrongly grew the conductor in 11 (4 with that crowding), and nothing in 14. With O₂ or O₃ as the only co-reactant, all 12 processes of Co, Cu, Ni and W really gave oxides, but it gave the metal in 7. It was off by a mean 122 K (23% of the absolute temperature; +89 K with its sign) in 11 lowest reported temperatures of growth, most of all on the nitrides, against 79 K for guessing their median. In 11 temperatures of decomposition, many only bounds and none on Cu or Ni, it was off by 264 K (51%; +264 K), or 135 K (26%; +84 K) with graphite, against 66 K. Those figures count as 650 °C the 2 that didn't grow below that, and the 7 that didn't decompose (1 with graphite)."], "members": [{"member": "Ru(C6H6)(chd)", "note": "No temperature can be given in RPBE. Any metal from the precursor by itself grows at this compound face's rates, though it would soon cover the face, so such growth may be false. The precursor's carbon has no sink in the model's main runs, so any that stays shuts the face, and limits the growth by assumption. A lack of deposition by the precursor alone, or a window's upper end, is therefore no sign that it's stable. In the other limit, if its carbon can also become graphite with no barrier, which may be too easy, the precursor alone first goes on depositing at 425 °C in rev-vdW-DF2. Only bare C atoms and chains become graphite, so any other fragments can jam the face, and delay that by over 100 K.", "r²SCAN+rVV10": 723.0, "optB88-vdW": 723.0}, {"member": "Ru(CO)5", "note": "Any metal from the precursor by itself grows at this compound face's rates, though it would soon cover the face, so such growth may be false. The precursor's carbon has no sink in the model's main runs, so any that stays shuts the face, and limits the growth by assumption. A lack of deposition by the precursor alone, or a window's upper end, is therefore no sign that it's stable. In the other limit, if its carbon can also become graphite with no barrier, which may be too easy, the precursor alone first goes on depositing at 100 °C in rev-vdW-DF2. Only bare C atoms and chains become graphite, so any other fragments can jam the face, and delay that by over 100 K.", "rev-vdW-DF2": 373.0, "r²SCAN+rVV10": 398.0, "optB88-vdW": 373.0, "RPBE": 348.0}, {"member": "Ru(EtCp)2", "note": "No temperature can be given in RPBE. Any metal from the precursor by itself grows at this compound face's rates, though it would soon cover the face, so such growth may be false. The precursor's carbon has no sink in the model's main runs, so any that stays shuts the face, and limits the growth by assumption. A lack of deposition by the precursor alone, or a window's upper end, is therefore no sign that it's stable. In the other limit, if its carbon can also become graphite with no barrier, which may be too easy, the precursor alone first goes on depositing at 400 °C in rev-vdW-DF2. Only bare C atoms and chains become graphite, so any other fragments can jam the face, and delay that by over 100 K.", "rev-vdW-DF2": 673.0, "optB88-vdW": 648.0}, {"member": "Ru(Me-amd)2(CO)2", "note": "No temperature can be given in RPBE. Any metal from the precursor by itself grows at this compound face's rates, though it would soon cover the face, so such growth may be false. The precursor's carbon has no sink in the model's main runs, so any that stays shuts the face, and limits the growth by assumption. A lack of deposition by the precursor alone, or a window's upper end, is therefore no sign that it's stable. In the other limit, if its carbon can also become graphite with no barrier, which may be too easy, the precursor alone first goes on depositing at 425 °C in rev-vdW-DF2. Only bare C atoms and chains become graphite, so any other fragments can jam the face, and delay that by over 100 K. Near or below the simulated amounts of N*, DFT's layers rebuild the face or react, so their saturation is unsure, and a real face may go on reacting.", "r²SCAN+rVV10": 748.0}, {"member": "Ru(acac)2(CO)2", "note": "No temperature can be given in rev-vdW-DF2, r²SCAN+rVV10, optB88-vdW and RPBE. The precursor's carbon has no sink in the model's main runs, so any that stays shuts the face, and limits the growth by assumption. A lack of deposition by the precursor alone, or a window's upper end, is therefore no sign that it's stable. In the other limit, if its carbon can also become graphite with no barrier, which may be too easy, the precursor alone still stops up to 650 °C in rev-vdW-DF2. Other residues, or fragments that don't reach bare C, can still shut the face, so that is no sign of stability either. Near or below the simulated amounts of O*, DFT's layers rebuild the face or react, so their saturation is unsure, and a real face may go on reacting."}, {"member": "Ru(acac)3", "note": "No temperature can be given in rev-vdW-DF2, r²SCAN+rVV10, optB88-vdW and RPBE. The precursor's carbon has no sink in the model's main runs, so any that stays shuts the face, and limits the growth by assumption. A lack of deposition by the precursor alone, or a window's upper end, is therefore no sign that it's stable. In the other limit, if its carbon can also become graphite with no barrier, which may be too easy, the precursor alone still stops up to 650 °C in rev-vdW-DF2. Other residues, or fragments that don't reach bare C, can still shut the face, so that is no sign of stability either. Near or below the simulated amounts of O*, DFT's layers rebuild the face or react, so their saturation is unsure, and a real face may go on reacting."}, {"member": "Ru(chd)(CO)3", "note": "No temperature can be given in RPBE. Any metal from the precursor by itself grows at this compound face's rates, though it would soon cover the face, so such growth may be false. The precursor's carbon has no sink in the model's main runs, so any that stays shuts the face, and limits the growth by assumption. A lack of deposition by the precursor alone, or a window's upper end, is therefore no sign that it's stable. In the other limit, if its carbon can also become graphite with no barrier, which may be too easy, the precursor alone first goes on depositing at 400 °C in rev-vdW-DF2. Only bare C atoms and chains become graphite, so any other fragments can jam the face, and delay that by over 100 K.", "rev-vdW-DF2": 673.0, "optB88-vdW": 623.0}, {"member": "Ru(dmbd)(CO)3", "note": "No temperature can be given in RPBE. Any metal from the precursor by itself grows at this compound face's rates, though it would soon cover the face, so such growth may be false. The precursor's carbon has no sink in the model's main runs, so any that stays shuts the face, and limits the growth by assumption. A lack of deposition by the precursor alone, or a window's upper end, is therefore no sign that it's stable. In the other limit, if its carbon can also become graphite with no barrier, which may be too easy, the precursor alone first goes on depositing at 375 °C in rev-vdW-DF2. Only bare C atoms and chains become graphite, so any other fragments can jam the face, and delay that by over 100 K.", "rev-vdW-DF2": 648.0, "r²SCAN+rVV10": 648.0, "optB88-vdW": 648.0}, {"member": "Ru(tmm)(CO)3", "note": "No temperature can be given in RPBE. The precursor's carbon has no sink in the model's main runs, so any that stays shuts the face, and limits the growth by assumption. A lack of deposition by the precursor alone, or a window's upper end, is therefore no sign that it's stable. Only bare C atoms and chains become graphite, so any other fragments can jam the face, and delay that by over 100 K."}, {"member": "Ru3(CO)12", "note": "Any metal from the precursor by itself grows at this compound face's rates, though it would soon cover the face, so such growth may be false. The precursor's carbon has no sink in the model's main runs, so any that stays shuts the face, and limits the growth by assumption. A lack of deposition by the precursor alone, or a window's upper end, is therefore no sign that it's stable. In the other limit, if its carbon can also become graphite with no barrier, which may be too easy, the precursor alone first goes on depositing at 100 °C in rev-vdW-DF2. Only bare C atoms and chains become graphite, so any other fragments can jam the face, and delay that by over 100 K.", "rev-vdW-DF2": 373.0, "r²SCAN+rVV10": 398.0, "optB88-vdW": 373.0, "RPBE": 348.0}, {"member": "RuCp2", "note": "No temperature can be given in RPBE. Any metal from the precursor by itself grows at this compound face's rates, though it would soon cover the face, so such growth may be false. The precursor's carbon has no sink in the model's main runs, so any that stays shuts the face, and limits the growth by assumption. A lack of deposition by the precursor alone, or a window's upper end, is therefore no sign that it's stable. In the other limit, if its carbon can also become graphite with no barrier, which may be too easy, the precursor alone first goes on depositing at 350 °C in rev-vdW-DF2. Only bare C atoms and chains become graphite, so any other fragments can jam the face, and delay that by over 100 K.", "rev-vdW-DF2": 623.0, "r²SCAN+rVV10": 648.0, "optB88-vdW": 623.0}, {"member": "[RuCl2(CO)3]2", "note": "Any metal from the precursor by itself grows at this compound face's rates, though it would soon cover the face, so such growth may be false. The precursor's carbon has no sink in the model's main runs, so any that stays shuts the face, and limits the growth by assumption. A lack of deposition by the precursor alone, or a window's upper end, is therefore no sign that it's stable. In the other limit, if its carbon can also become graphite with no barrier, which may be too easy, the precursor alone first goes on depositing at 300 °C in rev-vdW-DF2. Only bare C atoms and chains become graphite, so any other fragments can jam the face, and delay that by over 100 K. RuCl3 (which is assumed to be as volatile as RuI3) leaves as fast as its vapour pressure in the model allows at 400 to 525 °C in rev-vdW-DF2; 350 to 550 °C in r²SCAN+rVV10; 425 to 550 °C in optB88-vdW. That rate is an upper bound, and the pressure can be several powers of ten off, so any etching, onset or end of growth there is unsure.", "rev-vdW-DF2": 573.0, "r²SCAN+rVV10": 573.0, "optB88-vdW": 573.0, "RPBE": 523.0}]}, {"quantity": "the width of the film's window of self-limited growth up to 400 °C, in K (25 for each temperature in it)", "methods_and_checks": ["Our own mean-field simulations of thermal ALD on one face of the film, every 25 °C from 50 to 650 °C, with rate constants from plane-wave DFT: rev-vdW-DF2's structures and vibrations, and each functional's single points. Doses are 10 Pa of the precursor for 2 s and 100 Pa of each co-reactant for 10 s. optB88-vdW is close kin to rev-vdW-DF2, and RPBE has no dispersion, which can give a molecule a false barrier to landing. The model has only the film's own surface and buries free carbon only where a quantity says so, so it can miss the decomposition that ends a real window. It assumes that by-products never return, so that an uphill cycle can run, that a dose of Si or B limits itself, and that just one layer of a compound film can react in a cycle, and mixes freely. It also assumes that H and a co-reactant's own species don't crowd the precursor's, though in DFT's layers they do. Many windows rest on that, so a note gives rev-vdW-DF2's value with shared crowding where it differs. Each cycle has its own list of steps, whose choice can change a carbon-bearing precursor's growth hundreds of times, and decide whether there is any. A full layer can jam, since a step's products need their whole size in it, which can give a false lack of growth. Growth can be very sensitive to those sizes: making one residue 7% smaller cut one cycle's a hundredfold, and giving fragments that differ only in H their own sizes, in place of one, moved some onsets by over 200 K, in several functionals alike. Growth counts as the film's where it's near its composition, the precursor doesn't go on depositing with its residues, and no one foreign solid stays favoured, with over one atom a nm² of its foreign elements on the face, through all the doses (in unlimited growth, the precursor's) of the last cycle, or of most of the last ones where they swing. One usually is after some dose, so a real film may be impure. Growth doesn't count as self-limited where a longer dose of the precursor, or of a co-reactant with Al or Zn, was found to raise the deposit steeply, to several layers. All four functionals put every checked deposition from a halide, a carbonyl or RuO4 too far uphill, by about half of its enthalpy's mean size, so a lack of growth, or etching, may be false even where they agree. This model missed our pass mark against published processes (70% of each outcome right, and temperatures within 50 K, better than guessing their median and 75% in order). So did an earlier version, whose cases guided its changes. It ran at its own doses, on flat faces, and is fitted to no case, but wasn't built blind to any. Growth counted, self-limited or not, at any temperature that the paper tried, unless one foreign solid stayed favoured. The figures are rev-vdW-DF2's. Its new cases are too few for a pass. Of 6 processes that grew the metal, it grew it in 3, but all of those are just old cases with one more dose. In 6 that grew an oxide or a nitride, it grew no metal, but nothing else either. For 7 precursors, its temperatures of decomposition were a mean 219 K from the published ones (42% of the absolute temperature; +162 K with its sign), or 120 K (23%; +40 K) if their carbon can become graphite, against 85 K for guessing their median. Many of the published ones are only upper bounds, and one is disputed. On the old cases, which are no test of the changes, it grew the metal in 19 of the 24 that did (RPBE in 4, and rev-vdW-DF2 in 2 if every adsorbate crowds every other), and wrongly in 3 of the 11 that didn't. It was off by 78 K (16%; +58 K) in 18 lowest reported temperatures of growth, against 47 K for guessing, and by 267 K (50%; +255 K) in 8 of decomposition, or 126 K (24%; +37 K) with graphite, against 86 K. Temperatures outside 50 to 650 °C count as those ends, and without graphite 9 of the 15 precursors didn't decompose below 650 °C. Most of the processes that grew the metal burn the ligands of Ru, Rh or Ir, and none confirms the model's growth from a chloride, or of a silicide or an aluminide. The model also missed our pass mark on published processes for Co, Cu, Ni, Pt, W and four nitrides, with no silicide or aluminide among them. They were listed beforehand, but the model was then changed after runs on closely related cycles, and a few weren't calculated. In rev-vdW-DF2 it grew the metal in 13 of 15 that did (7 if every adsorbate crowds every other, and 4 in RPBE), though two of those were only a Cu precursor's own decomposition. The count stayed at 13 until more of nitrogen's steps were added, which made it 14, but that came after these results had been seen, so the gain is no test. It grew the metal in just 2 of 12 more that had been set aside as poorer tests. It grew a conducting nitride in 2 of 10 that did, and only from 450 °C. Of 28 that gave an oxide, another nitride or nothing, it wrongly grew the conductor in 11 (4 with that crowding), and nothing in 14. With O₂ or O₃ as the only co-reactant, all 12 processes of Co, Cu, Ni and W really gave oxides, but it gave the metal in 7. It was off by a mean 122 K (23% of the absolute temperature; +89 K with its sign) in 11 lowest reported temperatures of growth, most of all on the nitrides, against 79 K for guessing their median. In 11 temperatures of decomposition, many only bounds and none on Cu or Ni, it was off by 264 K (51%; +264 K), or 135 K (26%; +84 K) with graphite, against 66 K. Those figures count as 650 °C the 2 that didn't grow below that, and the 7 that didn't decompose (1 with graphite)."], "members": [{"member": "Ru(C6H6)(chd)", "note": "Any metal from the precursor by itself grows at this compound face's rates, though it would soon cover the face, so such growth may be false. The precursor's carbon has no sink in the model's main runs, so any that stays shuts the face, and limits the growth by assumption. A lack of deposition by the precursor alone, or a window's upper end, is therefore no sign that it's stable. In the other limit, if its carbon can also become graphite with no barrier, which may be too easy, the precursor alone first goes on depositing at 425 °C in rev-vdW-DF2. Only bare C atoms and chains become graphite, so any other fragments can jam the face, and delay that by over 100 K.", "rev-vdW-DF2": 0.0, "r²SCAN+rVV10": 0.0, "optB88-vdW": 0.0, "RPBE": 0.0}, {"member": "Ru(CO)5", "note": "Any metal from the precursor by itself grows at this compound face's rates, though it would soon cover the face, so such growth may be false. The precursor's carbon has no sink in the model's main runs, so any that stays shuts the face, and limits the growth by assumption. A lack of deposition by the precursor alone, or a window's upper end, is therefore no sign that it's stable. In the other limit, if its carbon can also become graphite with no barrier, which may be too easy, the precursor alone first goes on depositing at 100 °C in rev-vdW-DF2. Only bare C atoms and chains become graphite, so any other fragments can jam the face, and delay that by over 100 K.", "rev-vdW-DF2": 0.0, "r²SCAN+rVV10": 0.0, "optB88-vdW": 0.0, "RPBE": 0.0}, {"member": "Ru(EtCp)2", "note": "Any metal from the precursor by itself grows at this compound face's rates, though it would soon cover the face, so such growth may be false. The precursor's carbon has no sink in the model's main runs, so any that stays shuts the face, and limits the growth by assumption. A lack of deposition by the precursor alone, or a window's upper end, is therefore no sign that it's stable. In the other limit, if its carbon can also become graphite with no barrier, which may be too easy, the precursor alone first goes on depositing at 400 °C in rev-vdW-DF2. Only bare C atoms and chains become graphite, so any other fragments can jam the face, and delay that by over 100 K.", "rev-vdW-DF2": 0.0, "r²SCAN+rVV10": 0.0, "optB88-vdW": 0.0, "RPBE": 0.0}, {"member": "Ru(Me-amd)2(CO)2", "note": "Any metal from the precursor by itself grows at this compound face's rates, though it would soon cover the face, so such growth may be false. The precursor's carbon has no sink in the model's main runs, so any that stays shuts the face, and limits the growth by assumption. A lack of deposition by the precursor alone, or a window's upper end, is therefore no sign that it's stable. In the other limit, if its carbon can also become graphite with no barrier, which may be too easy, the precursor alone first goes on depositing at 425 °C in rev-vdW-DF2. Only bare C atoms and chains become graphite, so any other fragments can jam the face, and delay that by over 100 K. Near or below the simulated amounts of N*, DFT's layers rebuild the face or react, so their saturation is unsure, and a real face may go on reacting.", "rev-vdW-DF2": 0.0, "r²SCAN+rVV10": 0.0, "optB88-vdW": 0.0, "RPBE": 0.0}, {"member": "Ru(acac)2(CO)2", "note": "The precursor's carbon has no sink in the model's main runs, so any that stays shuts the face, and limits the growth by assumption. A lack of deposition by the precursor alone, or a window's upper end, is therefore no sign that it's stable. In the other limit, if its carbon can also become graphite with no barrier, which may be too easy, the precursor alone still stops up to 650 °C in rev-vdW-DF2. Other residues, or fragments that don't reach bare C, can still shut the face, so that is no sign of stability either. Near or below the simulated amounts of O*, DFT's layers rebuild the face or react, so their saturation is unsure, and a real face may go on reacting.", "rev-vdW-DF2": 0.0, "r²SCAN+rVV10": 0.0, "optB88-vdW": 0.0, "RPBE": 0.0}, {"member": "Ru(acac)3", "note": "The precursor's carbon has no sink in the model's main runs, so any that stays shuts the face, and limits the growth by assumption. A lack of deposition by the precursor alone, or a window's upper end, is therefore no sign that it's stable. In the other limit, if its carbon can also become graphite with no barrier, which may be too easy, the precursor alone still stops up to 650 °C in rev-vdW-DF2. Other residues, or fragments that don't reach bare C, can still shut the face, so that is no sign of stability either. Near or below the simulated amounts of O*, DFT's layers rebuild the face or react, so their saturation is unsure, and a real face may go on reacting.", "rev-vdW-DF2": 0.0, "r²SCAN+rVV10": 0.0, "optB88-vdW": 0.0, "RPBE": 0.0}, {"member": "Ru(chd)(CO)3", "note": "Any metal from the precursor by itself grows at this compound face's rates, though it would soon cover the face, so such growth may be false. The precursor's carbon has no sink in the model's main runs, so any that stays shuts the face, and limits the growth by assumption. A lack of deposition by the precursor alone, or a window's upper end, is therefore no sign that it's stable. In the other limit, if its carbon can also become graphite with no barrier, which may be too easy, the precursor alone first goes on depositing at 400 °C in rev-vdW-DF2. Only bare C atoms and chains become graphite, so any other fragments can jam the face, and delay that by over 100 K.", "rev-vdW-DF2": 0.0, "r²SCAN+rVV10": 0.0, "optB88-vdW": 0.0, "RPBE": 0.0}, {"member": "Ru(dmbd)(CO)3", "note": "Any metal from the precursor by itself grows at this compound face's rates, though it would soon cover the face, so such growth may be false. The precursor's carbon has no sink in the model's main runs, so any that stays shuts the face, and limits the growth by assumption. A lack of deposition by the precursor alone, or a window's upper end, is therefore no sign that it's stable. In the other limit, if its carbon can also become graphite with no barrier, which may be too easy, the precursor alone first goes on depositing at 375 °C in rev-vdW-DF2. Only bare C atoms and chains become graphite, so any other fragments can jam the face, and delay that by over 100 K.", "rev-vdW-DF2": 0.0, "r²SCAN+rVV10": 0.0, "optB88-vdW": 0.0, "RPBE": 0.0}, {"member": "Ru(tmm)(CO)3", "note": "The precursor's carbon has no sink in the model's main runs, so any that stays shuts the face, and limits the growth by assumption. A lack of deposition by the precursor alone, or a window's upper end, is therefore no sign that it's stable. Only bare C atoms and chains become graphite, so any other fragments can jam the face, and delay that by over 100 K.", "rev-vdW-DF2": 0.0, "r²SCAN+rVV10": 0.0, "optB88-vdW": 0.0, "RPBE": 0.0}, {"member": "Ru3(CO)12", "note": "Any metal from the precursor by itself grows at this compound face's rates, though it would soon cover the face, so such growth may be false. The precursor's carbon has no sink in the model's main runs, so any that stays shuts the face, and limits the growth by assumption. A lack of deposition by the precursor alone, or a window's upper end, is therefore no sign that it's stable. In the other limit, if its carbon can also become graphite with no barrier, which may be too easy, the precursor alone first goes on depositing at 100 °C in rev-vdW-DF2. Only bare C atoms and chains become graphite, so any other fragments can jam the face, and delay that by over 100 K.", "rev-vdW-DF2": 0.0, "r²SCAN+rVV10": 0.0, "optB88-vdW": 0.0, "RPBE": 0.0}, {"member": "RuCl4", "note": "Any metal from the precursor by itself grows at this compound face's rates, though it would soon cover the face, so such growth may be false. RuCl3 (which is assumed to be as volatile as RuI3) leaves as fast as its vapour pressure in the model allows at 400 to 600 °C in rev-vdW-DF2; 375 to 600 °C in r²SCAN+rVV10; 425 to 625 °C in optB88-vdW. That rate is an upper bound, and the pressure can be several powers of ten off, so any etching, onset or end of growth there is unsure. Each functional takes free RuCl4 at its own lowest spin, with 0 unpaired electrons in rev-vdW-DF2, but 4 in r²SCAN+rVV10. On the face they all began from rev-vdW-DF2's spin, so one that favours another may bind it too weakly, by up to several tenths of an eV. In rev-vdW-DF2 at 250 to 400 °C a dose converts or removes nearly all of the main solid in the one layer within reach, so with a deeper reach it might go on.", "rev-vdW-DF2": 0.0, "r²SCAN+rVV10": 0.0, "optB88-vdW": 0.0, "RPBE": 0.0}, {"member": "RuCp2", "note": "Any metal from the precursor by itself grows at this compound face's rates, though it would soon cover the face, so such growth may be false. The precursor's carbon has no sink in the model's main runs, so any that stays shuts the face, and limits the growth by assumption. A lack of deposition by the precursor alone, or a window's upper end, is therefore no sign that it's stable. In the other limit, if its carbon can also become graphite with no barrier, which may be too easy, the precursor alone first goes on depositing at 350 °C in rev-vdW-DF2. Only bare C atoms and chains become graphite, so any other fragments can jam the face, and delay that by over 100 K.", "rev-vdW-DF2": 0.0, "r²SCAN+rVV10": 0.0, "optB88-vdW": 0.0, "RPBE": 0.0}, {"member": "RuF5", "note": "RuF4 (which is assumed to be as volatile as RhF4) leaves as fast as its vapour pressure in the model allows at 100 °C in rev-vdW-DF2; 175 °C in r²SCAN+rVV10; 150 to 200 °C in optB88-vdW. That rate is an upper bound, and the pressure can be several powers of ten off, so any etching, onset or end of growth there is unsure. In rev-vdW-DF2 at 50 to 400 °C a dose converts or removes nearly all of the main solid in the one layer within reach, so with a deeper reach it might go on. Near or below the simulated amounts of F*, DFT's layers rebuild the face or react, so their saturation is unsure, and a real face may go on reacting.", "rev-vdW-DF2": 0.0, "r²SCAN+rVV10": 0.0, "optB88-vdW": 0.0, "RPBE": 0.0}, {"member": "RuH2(PF3)4", "note": "Any metal from the precursor by itself grows at this compound face's rates, though it would soon cover the face, so such growth may be false. Growth counts as self-limited at 575 °C in rev-vdW-DF2, though it's unlimited at a lower temperature. Only thresholds tell the two apart, so it may still rise in step with the dose.", "rev-vdW-DF2": 0.0, "r²SCAN+rVV10": 0.0, "optB88-vdW": 0.0, "RPBE": 0.0}, {"member": "[RuCl2(CO)3]2", "note": "Any metal from the precursor by itself grows at this compound face's rates, though it would soon cover the face, so such growth may be false. The precursor's carbon has no sink in the model's main runs, so any that stays shuts the face, and limits the growth by assumption. A lack of deposition by the precursor alone, or a window's upper end, is therefore no sign that it's stable. In the other limit, if its carbon can also become graphite with no barrier, which may be too easy, the precursor alone first goes on depositing at 300 °C in rev-vdW-DF2. Only bare C atoms and chains become graphite, so any other fragments can jam the face, and delay that by over 100 K. RuCl3 (which is assumed to be as volatile as RuI3) leaves as fast as its vapour pressure in the model allows at 400 to 525 °C in rev-vdW-DF2; 350 to 550 °C in r²SCAN+rVV10; 425 to 550 °C in optB88-vdW. That rate is an upper bound, and the pressure can be several powers of ten off, so any etching, onset or end of growth there is unsure. In rev-vdW-DF2 at 175 to 400 °C a dose converts or removes nearly all of the main solid in the one layer within reach, so with a deeper reach it might go on.", "rev-vdW-DF2": 0.0, "r²SCAN+rVV10": 0.0, "optB88-vdW": 0.0, "RPBE": 0.0}], "agreement": {"margin": 25.0, "all methods but RPBE": {"on_each_member's_sign": {"agree": 0, "disagree": 0, "too_close_to_tell": 15}, "on_each_pair's_order": {"agree": 0, "disagree": 0, "too_close_to_tell": 105}}, "all methods": {"on_each_member's_sign": {"agree": 0, "disagree": 0, "too_close_to_tell": 15}, "on_each_pair's_order": {"agree": 0, "disagree": 0, "too_close_to_tell": 105}}, "r²SCAN+rVV10 against rev-vdW-DF2": {"on_each_member's_sign": {"agree": 0, "disagree": 0, "too_close_to_tell": 15}, "on_each_pair's_order": {"agree": 0, "disagree": 0, "too_close_to_tell": 105}, "mean_difference": 0.0, "mean_absolute_difference_as_percent_of_the_mean_size": null, "mean_absolute_difference_in_changes_between_members_as_percent_of_their_mean_size": null}, "optB88-vdW against rev-vdW-DF2": {"on_each_member's_sign": {"agree": 0, "disagree": 0, "too_close_to_tell": 15}, "on_each_pair's_order": {"agree": 0, "disagree": 0, "too_close_to_tell": 105}, "mean_difference": 0.0, "mean_absolute_difference_as_percent_of_the_mean_size": null, "mean_absolute_difference_in_changes_between_members_as_percent_of_their_mean_size": null}, "RPBE against rev-vdW-DF2": {"on_each_member's_sign": {"agree": 0, "disagree": 0, "too_close_to_tell": 15}, "on_each_pair's_order": {"agree": 0, "disagree": 0, "too_close_to_tell": 105}, "mean_difference": 0.0, "mean_absolute_difference_as_percent_of_the_mean_size": null, "mean_absolute_difference_in_changes_between_members_as_percent_of_their_mean_size": null}}}]}